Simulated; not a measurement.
{"property": "nucleation of a metal on a surface: a small cluster, flat against heaped", "metal": "Ni", "atoms": 3, "substrate": "monolayer WS₂", "series": ["Ni clusters on monolayer WS₂, by the number of atoms", "Clusters of 3 atoms on monolayer WS₂, by the metal", "Clusters of 3 Ni atoms, by the substrate"], "slab": "It's one free-standing layer. Its cell has 48 atoms.", "method": "Plane-wave PAW DFT, with a dipole correction, a 2×2 k-mesh and 0.03 eV of Gaussian smearing, from which the energies are extrapolated to none. r²SCAN+rVV10 (cutoff 510 eV) chose the structures. PBEsol (420 eV) and rev-vdW-DF2 (420 eV) relaxed those again wherever they give a value, with no wider search. Each of these has its own lattice constant. In the DFT code each final energy had a search for lower electronic states with collinear spins, which doesn't try every magnetic order. There is no spin–orbit, zero-point or thermal term, and no vibrations were calculated. The free atom is in each method's lowest state, which needn't be the real atom's.", "search": "The learned potentials PET-MAD-S v1.6.0 and PET-OMat-S v1.0.0 (with D3) and a third one relaxed 370 random, grown and altered starts, and any that split or came within 4.3 Å of its periodic image was dropped. r²SCAN+rVV10 at 450 eV on a 1×1 k-mesh shifted off Γ began to relax 18 of their low structures, and went on with 6, of which 2 had the full settings. A potential also chose some of the relaxations' steps, but every structure here ends on DFT's own forces (at most 0.06 eV/Å, or 0.08 in the other relaxed methods).", "definitions": "A cluster is heaped if an atom sits on top of others, or stands over 1.2 Å above one and clearly further from the slab, so an upright one counts. Any other is called flat, and can be tilted, puckered or even three-dimensional. Either may be a saddle. One under which a bond of the slab has parted counts apart, as reacted. Reactions, alloying and defects weren't searched for. But for their difference, the energies are of the lower of flat and heaped, and a positive binding is a gain.", "known_errors": "This method missed our own marks against measurements. In r²SCAN+rVV10, dimers' binding on metals had a median error of 47% (0.09 eV; always guessing the measured median gives 34%), too strong in 6 of 14, with the right sign in 10 of 11 changes over 0.1 eV. Lone atoms' binding, nearly all on metals, had a median error of 26% (0.53 eV; always guessing the measured median gives 15%), too strong in 21 of 26, with the right sign in 48 of 62 changes over 0.1 eV. Whether the flat cluster of six is the lower gave the observed wetting in 50 of 59 pairs, and wrongly said 'wets' in 9 and 'does not wet' in 0, while guessing that metals alone are wetted gets 50. No nitride, silica or passivated face was among these. A search of twice the effort from another seed, on 25 random pairs of this sort, ended over 0.1 eV lower for 8 of 129 structures and as much higher for 1 (by at most 1.2 eV, or 11% of that one's binding against free atoms). It found 6 forms that the first hadn't, and missed 3. With a denser mesh (and a metal one layer thicker) or a wider sheet, the binding per atom of 12 clusters of four against free atoms moved by at most 0.09 eV (2%). Heaped less flat moved by at most 0.11 eV (10% of its mean size), but for one case whose new search missed the lowest heap, by 2.0 eV.", "doubts": ["Some of these results are doubtful; see the notes after them."], "energies_eV": {"heaped less flat, for the whole cluster (positive if flat is lower)": {"r²SCAN+rVV10": 0.88, "PBEsol": 1.44, "rev-vdW-DF2": 1.02}, "binding per atom, against lone adatoms": {"r²SCAN+rVV10": 0.11, "PBEsol": 0.12, "rev-vdW-DF2": 0.1}, "binding of the last atom, against a lone adatom": {"r²SCAN+rVV10": 0.24, "PBEsol": 0.25, "rev-vdW-DF2": 0.22}, "energy per atom over the bulk metal": {"r²SCAN+rVV10": 1.75, "PBEsol": 1.54, "rev-vdW-DF2": 1.6}, "binding per atom, against free atoms": {"r²SCAN+rVV10": 3.1, "PBEsol": 3.92, "rev-vdW-DF2": 3.27}}, "agreement_on_the_sign": {"heaped less flat, for the whole cluster (positive if flat is lower)": "all 3 methods agree", "binding per atom, against lone adatoms": "all 3 methods agree"}, "structures_in_r²SCAN+rVV10": {"surface_cell_ang": [[12.68, 0.0], [6.34, 10.98]], "flat": {"shape": "planar", "raised_atoms": 0, "distances_between_neighbours_ang": [3.02, 3.02, 3.02], "each_atom's_nearest_in_the_slab_ang": ["S 2.08, S 2.08, S 2.17", "S 2.08, S 2.08, S 2.16", "S 2.08, S 2.08, S 2.16"], "heights_over_the_clean_slab's_highest_atom_but_H_ang": [1.0, 1.0, 1.0], "largest_move_of_a_slab_atom_but_H_ang": 0.09, "bader_charge_e": 0.99, "atoms'_Hirshfeld_moments_muB": [0.0, 0.0, 0.0], "moment_of_the_cell_muB": 0.0, "highest_filled_and_lowest_empty_level_on_the_mesh_from_the_vacuum_eV": [-5.07, -3.61], "binding_within_the_cluster_lifted_off_and_frozen_eV": 2.58, "binding_of_that_frozen_cluster_to_the_slab_eV": 6.72, "distance_to_its_periodic_image_ang": 9.7, "atoms_from_its_middle_ang": ["Ni -1.51 0.87 0.00", "Ni 1.51 0.87 0.00", "Ni 0.00 -1.74 0.00"], "nearest_slab_atoms_ang": ["S 0.00 1.91 -0.98", "S 1.66 -0.96 -0.98", "S -1.66 -0.96 -0.98", "S 3.20 1.85 -0.94", "S 0.00 -3.69 -0.94", "S -3.20 1.85 -0.94", "W 1.60 0.92 -2.59", "W 0.00 -1.84 -2.60", "W -1.60 0.92 -2.60"]}, "heaped": {"shape": "planar", "raised_atoms": 1, "distances_between_neighbours_ang": [2.34, 2.34, 2.89], "each_atom's_nearest_in_the_slab_ang": ["S 2.08, S 2.15, S 2.22", "S 3.21", "S 2.08, S 2.15, S 2.22"], "heights_over_the_clean_slab's_highest_atom_but_H_ang": [1.07, 2.89, 1.07], "largest_move_of_a_slab_atom_but_H_ang": 0.11, "bader_charge_e": 0.62, "atoms'_Hirshfeld_moments_muB": [0.3, 1.4, 0.3], "moment_of_the_cell_muB": 2.0, "highest_filled_and_lowest_empty_level_on_the_mesh_from_the_vacuum_eV": [-4.7, -4.08], "binding_within_the_cluster_lifted_off_and_frozen_eV": 3.96, "binding_of_that_frozen_cluster_to_the_slab_eV": 4.46, "distance_to_its_periodic_image_ang": 9.8, "atoms_from_its_middle_ang": ["Ni 1.44 0.10 -0.61", "Ni 0.00 -0.20 1.21", "Ni -1.44 0.10 -0.61"], "nearest_slab_atoms_ang": ["S 0.00 1.13 -1.70", "S 1.59 -1.77 -1.65", "S -1.59 -1.77 -1.65", "S -3.18 1.05 -1.60", "S 3.18 1.05 -1.60", "W 1.59 0.11 -3.25", "W -1.59 0.11 -3.25"]}}, "lone_adatom": {"binding_against_the_free_atom_eV": {"r²SCAN+rVV10": 2.99, "PBEsol": 3.8, "rev-vdW-DF2": 3.17}, "in_r²SCAN+rVV10": {"each_atom's_nearest_in_the_slab_ang": ["S 2.10, S 2.10, S 2.10"], "heights_over_the_clean_slab's_highest_atom_but_H_ang": [0.95], "largest_move_of_a_slab_atom_but_H_ang": 0.08, "bader_charge_e": 0.38, "atoms'_Hirshfeld_moments_muB": [0.0], "moment_of_the_cell_muB": 0.0, "highest_filled_and_lowest_empty_level_on_the_mesh_from_the_vacuum_eV": [-5.48, -3.55]}}, "free_atom's_unpaired_electrons": {"r²SCAN+rVV10": 2.0, "PBEsol": 2.0, "rev-vdW-DF2": 2.0, "HSE06+D3(BJ)": 2.0}, "bulk_metal_cohesive_energy_eV": {"r²SCAN+rVV10": 4.85, "PBEsol": 5.46, "rev-vdW-DF2": 4.88}, "clean_slab_in_r²SCAN+rVV10": {"band_edges_from_the_vacuum_on_a_3x3_mesh_through_Gamma_eV": [-5.95, -3.98]}, "other_runs": "Those of the lone adatom, the clean slab and the other references are in this pair's record of two atoms, and each smaller cluster's in its own.", "notes_on_the_results": {"doubts": ["The program questioned the state or energy of the lone adatom in HSE06+D3(BJ) (dispersion_reference_change), the flat cluster of 2 in HSE06+D3(BJ) (dispersion_reference_change) and the free atom in rev-vdW-DF2 (unfinished_search)."]}, "run_times": ["relaxations with a learned potential, and not DFT, 4 runs (51 atoms): 1 to 13 s each on one shared H100.", "search for a cluster's structures on the learned potential PET-MAD-S v1.6.0 (51 atoms): 264 s on 8 vCPUs (Intel Xeon).", "search for a cluster's structures on the learned potential PET-OMat-S v1.0.0 (51 atoms): 183 s on 8 vCPUs (AMD EPYC).", "r²SCAN+rVV10 points of a first look at a cluster, in the DFT code, 7 runs (51 atoms): 65 to 834 s each on 8 vCPUs (AMD EPYC, Intel Xeon).", "r²SCAN+rVV10 points of a first look at a cluster (first steps chosen on PET-MAD-S v1.6.0, corrected to them), in the DFT code, 3 runs (51 atoms): 66 to 189 s each on 8 vCPUs (AMD EPYC, Intel Xeon).", "r²SCAN+rVV10 points of a first look at a cluster (first steps chosen on PET-OMat-S v1.0.0, corrected to them), in the DFT code, 8 runs (51 atoms): 60 to 622 s each on 8 vCPUs (AMD EPYC, Intel Xeon).", "r²SCAN+rVV10 points that relax a cluster, in the DFT code, 3 runs (51 atoms): 117 to 661 s each on 8 vCPUs (AMD EPYC 9755).", "r²SCAN+rVV10 points that relax a cluster (first steps chosen on PET-OMat-S v1.0.0, corrected to them), in the DFT code, 2 runs (51 atoms): 37 to 1,278 s each on 8 vCPUs (AMD EPYC 9755).", "r²SCAN+rVV10 points that relax a cluster, with the search for lower states, in the DFT code, 2 runs (51 atoms): 520 to 1,636 s each on 16 vCPUs (Intel Xeon).", "PBEsol points that relax a cluster, with the search for lower states, in the DFT code, 2 runs (51 atoms): 79 to 120 s each on 16 vCPUs (AMD EPYC, Intel Xeon).", "rev-vdW-DF2 points that relax a cluster, with the search for lower states, in the DFT code, 2 runs (51 atoms): 66 to 161 s each on 16 vCPUs (AMD EPYC).", "r²SCAN+rVV10 single points of a cluster lifted off its slab, with the search for lower states, in the DFT code, 2 runs (3 atoms): 325 to 562 s each on 8 vCPUs (AMD EPYC 9755)."]}